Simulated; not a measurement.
{"formula": "NiGaCr4S8", "space_group": "F-43m", "property": "surface energy and band edges", "of": {"face": "(2 1 0)", "terminations": ["Ga, with CrS2 at 0.48 Å beneath it as cut", "CrS2, with CrS2 at 0.14 Å and Ni at 0.63 Å beneath it as cut"]}, "method": {"name": "r²SCAN on a slab, with HSE06 for the band edges that are marked so", "program": "dft"}, "notes": ["The cut breaks 11.0 Cr–S (2.36 to 2.46 Å), 1.8 Ga–S (2.30 Å) and 1.8 Ni–S (2.23 Å) bonds per nm², for the two new faces together.", "The slab's two sides differ, so its energy and stress are their means, and any pair of numbers is in the order of the terminations.", "The slab is bare and stoichiometric. A learned potential (PET-OMat) chose its cut and starting positions, from which r²SCAN relaxed it, with its middle held.", "The remaining notes are on the crystal's structure and ground state.", "r²SCAN's large moments can open a gap in a chalcogenide or pnictide of Fe, Co or Ni that is really a metal, as FeSe is, though a real gap may also be over twice as wide.", "r²SCAN can choose the wrong magnetic order, or give one to a crystal that really has none."], "caution": "Some of these results are doubtful; see the notes after them.", "structure": {"cell": {"a": 9.891}, "sites": [["Ni", "4a", 0, 0, 0], ["Ga", "4c", 0.25, 0.25, 0.25], ["Cr", "16e", 0.6306, 0.6306, 0.6306], ["S", "16e", 0.384, 0.384, 0.384], ["S", "16e", 0.87, 0.87, 0.87]], "relaxed_in": "r²SCAN", "starting_structure": "a guess, made by putting other elements into another crystal's structure, and relaxing or resizing it with learned potentials", "slab": {"atoms": 140, "thickness_A": 22.2, "surface_cell": {"a": 9.99, "b": 12.0, "gamma": 65.4}}}, "values": {"mean_surface_energy_J_per_m2": null, "ionisation_energy_eV": null, "electron_affinity_eV": null}, "ground_state": {"method": "r²SCAN", "program": "dft", "energy_above_hull_meV_per_atom": 0, "magnetic_order": "antiferromagnetic"}, "notes_on_the_results": {"notes": ["The slab, or the cell that it's set against, may not have kept the crystal's state of spins and orbitals, since the slab has under a quarter of that cell's gap. So its figures are unreliable, and none is given as a value.", "The remaining notes are on the crystal's structure and ground state.", "In its magnetic order, a distortion strains the crystal by up to 2.0% and shifts atoms by up to 0.08 Å, which is averaged out in the structure that is given."], "on_the_method": {"known_error": "None applies, since it gives no value."}}, "run_times": {"this_property": ["The learned potential PET-OMat, first guess at the structure, which DFT may not use (28 atoms): 9 s on 4 vCPUs (Intel Xeon).", "The learned potential PET-OMat, screening and relaxations of candidate slabs, 7 runs: from 8 s (at most 96 atoms) to 4.8 min (at most 96 atoms, 5 faces) on 16 vCPUs, summing to 16 min.", "r²SCAN single point, 24 runs (spin-polarised): from 15 s (28 atoms, 4×4×4 k-mesh) to 20 min (168 atoms, 9 k-points, cell with vacuum) on 16 vCPUs, summing to 86 min.", "r²SCAN single point, 4 runs (spin-polarised, cell with vacuum): from 12 min to 34 min (both of those: 140 atoms, 30 k-points) on 32 vCPUs, summing to 1.7 h.", "r²SCAN relaxation in a fixed cell, 7 runs (spin-polarised, cell with vacuum): from 83 s (56 atoms, 24 k-points, 4 steps) to 9.6 min (84 atoms, 16 k-points, 5 steps) on 16 vCPUs, summing to 28 min.", "r²SCAN relaxation in a fixed cell (140 atoms, 16 k-points, spin-polarised, cell with vacuum, 9 steps): 11 min on 32 vCPUs (AMD EPYC).", "r²SCAN single point with band energies, 3 runs (spin-polarised): from 8 s (28 atoms, 48 k-points, bands at 1 k-point) to 8.5 min (84 atoms, 40 k-points, bands at 14 k-points, cell with vacuum) on 16 vCPUs, summing to 16 min.", "r²SCAN single point with band energies (28 atoms, 3×3×3 k-mesh, bands at 1 k-point, spin-polarised): 23 s on 4 vCPUs (Intel Xeon).", "r²SCAN single point with band energies (140 atoms, 30 k-points, bands at 14 k-points, spin-polarised, cell with vacuum): 17 min on 32 vCPUs (Intel Xeon).", "HSE06 single point with band energies (28 atoms, 3×3×3 k-mesh, bands at 5 k-points, spin-polarised): 61 s on 32 vCPUs (Intel Xeon).", "HSE06 single point, 2 runs (56 atoms, 6 k-points, spin-polarised, cell with vacuum): 5.9 to 13 min each on 16 vCPUs (AMD EPYC).", "HSE06 single point (84 atoms, 6 k-points, spin-polarised, cell with vacuum): 28 min on 32 vCPUs (Intel Xeon).", "Together these used 128 vCPU-hours.", "These runs were for 6 cuts of its faces together."]}}